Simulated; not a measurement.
{"formula": "Zr2Ru5Si2Sb", "space_group": "P4/mbm", "property": "plasma frequency and Fermi velocity", "method": {"name": "r²SCAN", "program": "The DFT code and BoltzTraP2 26.3.1", "known_error": "In our tests on 28 metals, its plasma frequencies missed the measured ones by 13% in the median and were mostly too high, most of all in the magnets Fe and FeSn, at 1.7 and 2.6 times the measured."}, "notes": ["BoltzTraP2 interpolated the bands from 190 irreducible k-points. The sums over the Fermi surface are at 300 K, without spin–orbit coupling. The plasma frequency is Drude's, unscreened. All electrons are taken to have one mean free path λ, which isn't calculated. Correlations that make electrons heavier are left out.", "These are the figures of the magnetic order that is given, and can change much with that order."], "caution": "The crystal's structure or ground state is in some doubt; see the notes after the results.", "values": {"plasma_frequency_eV": 2.51, "rms_fermi_velocity_1e5_m_per_s": 3.38, "resistivity_times_mean_free_path_1e-16_ohm_m2": 31.8, "lowest_plasma_frequency_eV": 1.58, "highest_plasma_frequency_eV": 3.73, "resistivity_times_mean_free_path_along_best_axis_1e-16_ohm_m2": 14.8, "resistivity_times_mean_free_path_along_worst_axis_1e-16_ohm_m2": 74.3, "spin_polarisation_of_current_percent": 44}, "structure": {"cell": {"a": 9.655, "c": 3.353}, "sites": [["Zr", "4g", 0.1741, 0.6741, 0], ["Ru", "2c", 0, 0.5, 0.5], ["Ru", "8j", 0.0712, 0.2119, 0.5], ["Si", "4g", 0.3769, 0.8769, 0], ["Sb", "2a", 0, 0, 0]], "relaxed_in": "r²SCAN", "starting_structure": "a guess, made by putting other elements into another crystal's structure, and relaxing or resizing it with learned potentials"}, "ground_state": {"method": "r²SCAN", "program": "dft", "energy_above_hull_meV_per_atom": 16, "magnetic_order": "ferromagnetic", "kind_of_order_is_decided_in_this_method": false}, "notes_on_the_results": {"notes": ["The plasma frequency is 1.58 eV in the ab plane and 3.73 along c, with a root mean square of 2.51.", "The resistivity times λ is 74.3 × 10⁻¹⁶ Ω m² in the ab plane and 14.8 along c, with a harmonic mean of 31.8.", "The mean plasma frequency is 2.13 eV for the majority spin and 1.33 eV for the minority spin, which add in squares. In these sums the two spins have 0.15 and 0.18 states per eV and atom, with root-mean-square velocities of 4.23 and 2.43 × 10⁵ m/s. With one relaxation time, the current's spin polarisation is 44%, in favour of the majority spin.", "The remaining notes are on the crystal's structure and ground state.", "The magnetic order is undecided, since the lowest states are too close to rank with confidence. DFT often gives a metal weak moments that the real one lacks, so this one's may not be real."]}, "run_times": {"this_property": ["r²SCAN single point with band energies, 5 runs (20 atoms, 288 k-points, spin-polarised): from 35 s (bands at 36 k-points) to 80 s (bands at 320 k-points) on 16 vCPUs (AMD EPYC), summing to 4.9 min.", "BoltzTraP2, band interpolation and Boltzmann transport, 3 runs (20 atoms): from 4 s (23 bands, 36 irreducible k-points) to 5 s (24 bands, 190 irreducible k-points) on 4 vCPUs (AMD EPYC), summing to 13 s.", "Together these used 79 vCPU-minutes."]}}